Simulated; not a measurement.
{"material": "Cmc2₁ K₂S₃(100) on R-3m B(11-20)", "family": "junctions of semiconductors and insulators", "design": {"substrate": "B", "film": "K2S3", "fit": 1}, "method": "One abrupt interface between two stoichiometric slabs in vacuum, at 0 K, with the film strained to the substrate. Indices are on the axes of each space group's standard setting. Each crystal was relaxed beforehand in r²SCAN+rVV10 in VASP. The learned potential PET-MAD ranked its faces and endings, and with D3 chose the arrangement, and but for magnetic metals and some other magnets set the film's thinning and inner displacements and each slab's far face, which DFT holds as they are. r²SCAN+rVV10 in our DFT code (PAW, 480 eV, dipole correction) relaxed up to 6 Å on each side of the interface, and the same atoms of each slab alone, for up to three pairs of endings. The values are those of the pair with the highest work of separation less the cost of its two cuts, which is the potential's less what the bare slabs gain in DFT. Band edges are those of the unstrained bulk crystals in HSE06, plus any spin–orbit shift from r²SCAN in VASP, lined up by the atoms' potentials in each slab's middle, and followed to the interface along any field there.", "check_against_measurements": {"summary": "The valence offsets were compared with published measurements on 103 pairs, whatever face was measured, and the conduction offsets on 40, many of them derived from measured gaps. They were 0.91 and 0.93 eV off (root mean square). Half of the valence offsets were within 0.38 eV, but 19 missed by over 1 eV, and the worst by 3.9 eV. Sorted afterwards, those with a face that is said to be made neutral by a partly filled plane, or with a warning of a field, did no better than predicting no change, and those with a gap of over 6 eV were about 1.2 eV off. The work and the dipole are unchecked. About a fifth of the library was added after this comparison: most of its magnets, ordered alloys and semimetals, every crystal of over 24 atoms, and those with Pr, Nd or a noble gas.", "properties": {"valence offset": {"bar": "missed, with a mean error in a change of 0.92 eV, against a bar of 0.35 and 1.76 for predicting no change", "least_change_taken_as_resolved": "0.95 eV"}, "conduction offset": {"bar": "missed, with a mean error in a change of 0.70 eV, against a bar of 0.35 and 1.42 for predicting no change", "least_change_taken_as_resolved": "0.95 eV"}}}, "known_limit": "Our DFT code often warns that a k-mesh, which is shifted off Γ, lacks the crystal's symmetry. For 107 bulk crystals with that warning, the HSE06 gaps were within 0.1 eV of VASP's. Its effect on the slabs is untested.", "warnings": ["Nothing tests how far the two crystals would react in time, or whether this interface could be grown. Other faces, endings or oxygen contents can give very different values."], "caution": "Some of these results are doubtful; see the notes after them.", "substrate": {"formula": "B", "space_group": "R-3m", "lattice_lengths_A": [4.896, 4.896, 12.508], "face": "(11-20)", "cells_in_the_ending": 1, "outer_planes_before_relaxing": "B₂, B₂ at 0.6 Å, B₄ at 1.4 Å, B₄ at 2.4 Å (the cut goes through a plane of B₄, and leaves it partly filled, with B₂)", "hse06_gap_eV": 2.05, "r2scan_rvv10_gap_without_spin_orbit_coupling_eV": 1.59, "spin_orbit_coupling_included": false, "bare_ionisation_energy_eV": 4.12, "bare_electron_affinity_eV": 2.07}, "film": {"formula": "K2S3", "space_group": "Cmc2_1", "lattice_lengths_A": [7.272, 9.871, 7.346], "face": "(100)", "cells_in_the_ending": 1, "outer_planes_before_relaxing": "S₂, K₄S₂ at 1.7 Å", "on_the_relaxed_bare_face": "each element's outermost atom lies at a depth of 0.0 Å for S and 1.4 Å for K", "note": "The lattice lengths are the unstrained crystal's, and the bare levels the strained film's.", "hse06_gap_eV": 2.37, "r2scan_rvv10_gap_without_spin_orbit_coupling_eV": 1.57, "spin_orbit_coupling_included": false, "bare_ionisation_energy_eV": 5.6, "bare_electron_affinity_eV": 3.23}, "fit": "1 cell of K₂S₃(100) on 2 of B(11-20), with [001] along [2-201], in 70.7 Å² and 218 atoms; the film is strained by +2.6% and −5.0% in the plane and +0.5% along its normal", "values": {"valence_offset_eV": -1.27, "conduction_offset_eV": -0.96, "work_of_separation_J_per_m2": 1.24, "shortest_distance_across_A": 1.81, "interface_dipole_eV": 0.21, "alignment": "staggered (type II), with the lower conduction edge in K₂S₃ and the higher valence edge in B"}, "standard_errors": {}, "definitions": {"valence_offset_eV": "The film's valence edge less the substrate's.", "conduction_offset_eV": "The film's conduction edge less the substrate's.", "work_of_separation_J_per_m2": "The energy to part the interface into two relaxed slabs, with the film still strained.", "shortest_distance_across_A": "The shortest distance between an atom of the substrate and one of the film.", "interface_dipole_eV": "How far joining raises the film's levels against the substrate's, from where a common vacuum level puts them."}, "search": ["the learned potential PET-MAD, with D3's dispersion, relaxed 32 placings, and has a work of separation of 1.26 J/m² for this one", "B ends, before relaxing and in one cell of its face, in B₂, B₂ at 0.6 Å, B₄ at 1.4 Å, B₄ at 2.4 Å (the cut goes through a plane of B₄, and leaves it partly filled, with B₂)", "K₂S₃ ends, before relaxing and in one cell of its face, in S₂, K₄S₂ at 1.7 Å"], "other_endings": [], "bonding": "shortest distance across 1.81 Å (S–B, the film's atom first); contacts within 1.17 times their covalent radii and 0.7 Å of both atoms' shortest: S–B 7.1 per nm² at 1.81–2.15 Å, K–B 1.4 per nm² at 3.24 Å", "structure": {"cell_A": [[0.279, 7.019, 0.0], [-10.075, 0.0, 0.0], [0.0, 0.0, 50.4]], "symbols": "B B B B B B B B B B B B B B B B B B B B B B B B B B B B B B B B B B B B B B B B B B B B B B B B B B B B B B B B B B B B B B B B B B B B B B B B B B B B B B B B B B B B B B B B B B B B B B B B B B B B B B B B B B B B B B B B B B B B B B B B B B B B B B B B B B B B B B B B B B B B B B B B B B B B B B B B B B B B B B B B B B B B B B B B S S K K K K S S S S S S K K K K S S S S S S K K K K S S S S S S K K K K S S S S S S K K K K S S S S", "substrate_atoms": 168, "positions_from_the_learned_potential_A": [[-4.2, 3.04, 7.01], [-0.55, 3.97, 7.0], [-0.55, 2.41, 7.52], [-4.21, 4.59, 7.53], [-3.18, 3.44, 8.32], [-1.57, 3.57, 8.32], [-0.63, 5.17, 8.35], [-4.12, 1.84, 8.36], [-4.07, 4.7, 9.2], [-0.68, 2.31, 9.2], [-1.49, 6.45, 9.2], [-3.27, 0.56, 9.2], [-0.59, 4.02, 9.74], [-4.16, 2.99, 9.75], [-3.07, 5.89, 9.81], [-1.68, 1.13, 9.81], [-0.56, 6.93, 10.7], [-4.2, 0.08, 10.7], [-3.18, 1.53, 10.7], [-1.58, 5.48, 10.7], [-1.67, 1.17, 11.57], [-3.09, 5.85, 11.57], [-4.18, 2.99, 11.7], [-0.58, 4.03, 11.7], [-3.24, 0.52, 12.14], [-1.52, 6.5, 12.14], [-0.7, 2.33, 12.27], [-4.06, 4.69, 12.27], [-3.21, 3.44, 13.14], [-1.55, 3.58, 13.14], [-0.54, 5.06, 13.14], [-4.21, 1.96, 13.14], [-4.06, 4.69, 14.01], [-0.7, 2.33, 14.01], [-1.52, 6.5, 14.14], [-3.24, 0.52, 14.14], [-0.58, 4.03, 14.58], [-4.18, 2.99, 14.58], [-3.08, 5.84, 14.72], [-1.68, 1.18, 14.72], [-0.55, 6.95, 15.59], [-4.21, 0.07, 15.59], [-3.2, 1.55, 15.59], [-1.56, 5.47, 15.59], [-1.68, 1.18, 16.46], [-3.08, 5.84, 16.46], [-4.18, 2.99, 16.59], [-0.58, 4.03, 16.59], [-3.24, 0.52, 17.03], [-1.52, 6.5, 17.03], [-0.7, 2.33, 17.17], [-4.06, 4.69, 17.17], [-3.21, 3.44, 18.04], [-1.55, 3.58, 18.04], [-0.54, 5.06, 18.04], [-4.21, 1.96, 18.04], [-4.06, 4.69, 18.91], [-0.7, 2.33, 18.91], [-1.52, 6.5, 19.04], [-3.24, 0.52, 19.04], [-0.61, 4.02, 19.46], [-4.16, 3.0, 19.47], [-3.1, 5.85, 19.62], [-1.66, 1.17, 19.63], [-0.56, 6.93, 20.49], [-4.2, 0.09, 20.49], [-3.17, 1.54, 20.5], [-1.59, 5.47, 20.49], [-1.67, 1.13, 21.41], [-3.08, 5.88, 21.39], [-4.14, 2.98, 21.48], [-0.63, 4.01, 21.44], [-3.28, 0.56, 22.01], [-1.48, 6.44, 22.0], [-0.67, 2.31, 22.04], [-4.07, 4.7, 22.04], [-3.23, 3.44, 22.96], [-1.53, 3.56, 22.98], [-0.61, 5.13, 22.84], [-4.18, 1.84, 22.88], [-4.26, 4.76, 23.75], [-0.35, 2.45, 23.72], [-0.39, 3.98, 24.31], [-4.28, 3.07, 24.3], [-9.24, 3.04, 7.01], [-5.59, 3.97, 7.0], [-5.59, 2.41, 7.52], [-9.24, 4.59, 7.53], [-8.22, 3.44, 8.32], [-6.61, 3.57, 8.32], [-5.67, 5.17, 8.35], [-9.16, 1.84, 8.36], [-9.11, 4.7, 9.2], [-5.72, 2.31, 9.2], [-6.52, 6.45, 9.2], [-8.31, 0.56, 9.2], [-5.63, 4.02, 9.74], [-9.2, 2.99, 9.75], [-8.11, 5.89, 9.81], [-6.72, 1.13, 9.81], [-5.6, 6.93, 10.7], [-9.23, 0.08, 10.7], [-8.21, 1.53, 10.7], [-6.62, 5.48, 10.7], [-6.7, 1.17, 11.57], [-8.13, 5.85, 11.57], [-9.22, 2.99, 11.7], [-5.62, 4.03, 11.7], [-8.28, 0.52, 12.14], [-6.56, 6.5, 12.14], [-5.74, 2.33, 12.27], [-9.09, 4.69, 12.27], [-8.25, 3.44, 13.14], [-6.59, 3.58, 13.14], [-5.58, 5.06, 13.14], [-9.25, 1.96, 13.14], [-9.09, 4.69, 14.01], [-5.74, 2.33, 14.01], [-6.56, 6.5, 14.14], [-8.28, 0.52, 14.14], [-5.62, 4.03, 14.58], [-9.22, 2.99, 14.58], [-8.12, 5.84, 14.72], [-6.71, 1.18, 14.72], [-5.59, 6.95, 15.59], [-9.25, 0.07, 15.59], [-8.24, 1.55, 15.59], [-6.59, 5.47, 15.59], [-6.71, 1.18, 16.46], [-8.12, 5.84, 16.46], [-9.22, 2.99, 16.59], [-5.62, 4.03, 16.59], [-8.28, 0.52, 17.03], [-6.56, 6.5, 17.03], [-5.74, 2.33, 17.17], [-9.09, 4.69, 17.17], [-8.25, 3.44, 18.04], [-6.59, 3.58, 18.04], [-5.58, 5.06, 18.04], [-9.25, 1.96, 18.04], [-9.09, 4.69, 18.91], [-5.74, 2.33, 18.91], [-6.56, 6.5, 19.04], [-8.28, 0.52, 19.04], [-5.63, 4.02, 19.47], [-9.21, 3.01, 19.46], [-8.13, 5.85, 19.59], [-6.7, 1.16, 19.59], [-5.59, 6.93, 20.46], [-9.24, 0.1, 20.46], [-8.2, 1.53, 20.45], [-6.62, 5.48, 20.45], [-6.7, 1.13, 21.33], [-8.13, 5.9, 21.33], [-9.23, 3.01, 21.35], [-5.57, 4.03, 21.38], [-8.28, 0.57, 21.94], [-6.54, 6.45, 21.94], [-5.72, 2.28, 21.99], [-9.15, 4.71, 21.91], [-8.18, 3.5, 22.65], [-6.56, 3.61, 22.67], [-5.7, 5.17, 22.79], [-9.09, 1.88, 22.75], [-9.17, 4.59, 23.57], [-5.77, 2.38, 23.71], [-5.81, 4.0, 24.16], [-8.85, 3.03, 24.16], [-8.56, 0.57, 43.38], [-4.37, 4.05, 43.4], [-2.06, 5.01, 41.56], [-0.81, 1.54, 41.56], [-5.42, 6.74, 41.97], [-7.33, 3.24, 42.01], [-4.22, 2.81, 41.76], [-8.52, 6.34, 41.76], [-4.81, 3.92, 40.08], [-8.19, 0.38, 40.06], [-3.21, 0.4, 39.78], [-9.78, 3.92, 39.8], [-7.17, 4.96, 38.11], [-5.79, 1.48, 38.12], [-0.23, 6.62, 38.07], [-2.47, 3.1, 38.07], [-9.43, 2.71, 38.12], [-3.34, 6.23, 38.1], [-9.87, 3.88, 36.43], [-3.14, 0.37, 36.43], [-8.18, 0.37, 36.12], [-4.83, 3.88, 36.12], [-2.14, 4.96, 34.45], [-0.74, 1.46, 34.45], [-5.28, 6.61, 34.45], [-7.5, 3.08, 34.45], [-4.39, 2.7, 34.45], [-8.38, 6.23, 34.44], [-4.83, 3.88, 32.78], [-8.18, 0.37, 32.77], [-3.14, 0.37, 32.46], [-9.87, 3.88, 32.46], [-7.23, 4.98, 31.05], [-5.78, 1.36, 30.79], [-0.19, 6.69, 30.79], [-2.43, 3.13, 30.71], [-9.36, 2.72, 30.8], [-3.27, 6.22, 30.76], [-9.77, 3.97, 29.17], [-3.12, 0.39, 29.08], [-8.02, 0.33, 28.68], [-4.18, 3.32, 27.72], [-0.98, 5.66, 27.05], [-0.59, 1.94, 27.1], [-5.5, 0.48, 26.77], [-7.13, 4.33, 27.66], [-3.28, 3.52, 25.93], [-8.24, 6.89, 26.66], [-3.29, 5.58, 25.12], [-7.07, 2.73, 25.14]], "relaxed_positions_A": [[-4.2, 3.04, 7.01], [-0.55, 3.97, 7.0], [-0.55, 2.41, 7.52], [-4.21, 4.59, 7.53], [-3.18, 3.44, 8.32], [-1.57, 3.57, 8.32], [-0.63, 5.17, 8.35], [-4.12, 1.84, 8.36], [-4.07, 4.7, 9.2], [-0.68, 2.31, 9.2], [-1.49, 6.45, 9.2], [-3.27, 0.56, 9.2], [-0.59, 4.02, 9.74], [-4.16, 2.99, 9.75], [-3.07, 5.89, 9.81], [-1.68, 1.13, 9.81], [-0.56, 6.93, 10.7], [-4.2, 0.08, 10.7], [-3.18, 1.53, 10.7], [-1.58, 5.48, 10.7], [-1.67, 1.17, 11.57], [-3.09, 5.85, 11.57], [-4.18, 2.99, 11.7], [-0.58, 4.03, 11.7], [-3.24, 0.52, 12.14], [-1.52, 6.5, 12.14], [-0.7, 2.33, 12.27], [-4.06, 4.69, 12.27], [-3.21, 3.44, 13.14], [-1.55, 3.58, 13.14], [-0.54, 5.06, 13.14], [-4.21, 1.96, 13.14], [-4.06, 4.69, 14.01], [-0.7, 2.33, 14.01], [-1.52, 6.5, 14.14], [-3.24, 0.52, 14.14], [-0.58, 4.03, 14.58], [-4.18, 2.99, 14.58], [-3.08, 5.84, 14.72], [-1.68, 1.18, 14.72], [-0.55, 6.95, 15.59], [-4.21, 0.07, 15.59], [-3.2, 1.55, 15.59], [-1.56, 5.47, 15.59], [-1.68, 1.18, 16.46], [-3.08, 5.84, 16.46], [-4.18, 2.99, 16.59], [-0.58, 4.03, 16.59], [-3.24, 0.52, 17.03], [-1.52, 6.5, 17.03], [-0.7, 2.33, 17.17], [-4.06, 4.69, 17.17], [-3.21, 3.44, 18.04], [-1.55, 3.58, 18.04], [-0.54, 5.06, 18.04], [-4.21, 1.96, 18.04], [-4.06, 4.69, 18.91], [-0.7, 2.33, 18.91], [-1.52, 6.5, 19.04], [-3.24, 0.52, 19.04], [-0.59, 4.03, 19.48], [-4.17, 2.99, 19.49], [-3.09, 5.84, 19.64], [-1.67, 1.18, 19.64], [-0.55, 6.95, 20.5], [-4.2, 0.07, 20.5], [-3.19, 1.55, 20.5], [-1.57, 5.48, 20.49], [-1.67, 1.15, 21.42], [-3.07, 5.87, 21.41], [-4.15, 2.98, 21.54], [-0.61, 4.03, 21.47], [-3.28, 0.56, 22.01], [-1.48, 6.45, 22.01], [-0.68, 2.31, 22.11], [-4.05, 4.7, 22.11], [-3.22, 3.44, 23.02], [-1.52, 3.56, 23.04], [-0.58, 5.15, 22.87], [-4.19, 1.85, 22.92], [-4.17, 4.81, 23.91], [-0.32, 2.49, 23.77], [-0.4, 4.0, 24.39], [-4.25, 3.04, 24.4], [-9.24, 3.04, 7.01], [-5.59, 3.97, 7.0], [-5.59, 2.41, 7.52], [-9.24, 4.59, 7.53], [-8.22, 3.44, 8.32], [-6.61, 3.57, 8.32], [-5.67, 5.17, 8.35], [-9.16, 1.84, 8.36], [-9.11, 4.7, 9.2], [-5.72, 2.31, 9.2], [-6.52, 6.45, 9.2], [-8.31, 0.56, 9.2], [-5.63, 4.02, 9.74], [-9.2, 2.99, 9.75], [-8.11, 5.89, 9.81], [-6.72, 1.13, 9.81], [-5.6, 6.93, 10.7], [-9.23, 0.08, 10.7], [-8.21, 1.53, 10.7], [-6.62, 5.48, 10.7], [-6.7, 1.17, 11.57], [-8.13, 5.85, 11.57], [-9.22, 2.99, 11.7], [-5.62, 4.03, 11.7], [-8.28, 0.52, 12.14], [-6.56, 6.5, 12.14], [-5.74, 2.33, 12.27], [-9.09, 4.69, 12.27], [-8.25, 3.44, 13.14], [-6.59, 3.58, 13.14], [-5.58, 5.06, 13.14], [-9.25, 1.96, 13.14], [-9.09, 4.69, 14.01], [-5.74, 2.33, 14.01], [-6.56, 6.5, 14.14], [-8.28, 0.52, 14.14], [-5.62, 4.03, 14.58], [-9.22, 2.99, 14.58], [-8.12, 5.84, 14.72], [-6.71, 1.18, 14.72], [-5.59, 6.95, 15.59], [-9.25, 0.07, 15.59], [-8.24, 1.55, 15.59], [-6.59, 5.47, 15.59], [-6.71, 1.18, 16.46], [-8.12, 5.84, 16.46], [-9.22, 2.99, 16.59], [-5.62, 4.03, 16.59], [-8.28, 0.52, 17.03], [-6.56, 6.5, 17.03], [-5.74, 2.33, 17.17], [-9.09, 4.69, 17.17], [-8.25, 3.44, 18.04], [-6.59, 3.58, 18.04], [-5.58, 5.06, 18.04], [-9.25, 1.96, 18.04], [-9.09, 4.69, 18.91], [-5.74, 2.33, 18.91], [-6.56, 6.5, 19.04], [-8.28, 0.52, 19.04], [-5.62, 4.03, 19.48], [-9.22, 3.0, 19.48], [-8.13, 5.85, 19.61], [-6.7, 1.17, 19.6], [-5.59, 6.94, 20.47], [-9.24, 0.08, 20.47], [-8.21, 1.53, 20.46], [-6.6, 5.49, 20.46], [-6.7, 1.14, 21.35], [-8.11, 5.89, 21.36], [-9.25, 3.01, 21.39], [-5.55, 4.04, 21.41], [-8.28, 0.57, 21.95], [-6.52, 6.46, 21.96], [-5.73, 2.29, 22.03], [-9.14, 4.72, 21.98], [-8.18, 3.5, 22.69], [-6.55, 3.63, 22.71], [-5.67, 5.19, 22.84], [-9.1, 1.86, 22.79], [-9.18, 4.57, 23.62], [-5.75, 2.43, 23.73], [-5.76, 4.02, 24.21], [-8.82, 3.0, 24.2], [-8.7, 0.62, 43.42], [-4.51, 4.1, 43.44], [-2.2, 5.06, 41.6], [-0.96, 1.58, 41.59], [-5.56, 6.79, 42.01], [-7.48, 3.29, 42.04], [-4.37, 2.86, 41.8], [-8.67, 6.39, 41.8], [-4.95, 3.97, 40.12], [-8.34, 0.43, 40.1], [-3.35, 0.45, 39.82], [-9.92, 3.97, 39.83], [-7.31, 5.01, 38.15], [-5.93, 1.53, 38.16], [-0.38, 6.67, 38.11], [-2.61, 3.15, 38.11], [-9.57, 2.76, 38.15], [-3.49, 6.28, 38.14], [-10.01, 3.93, 36.47], [-3.29, 0.42, 36.47], [-8.32, 0.42, 36.15], [-4.97, 3.93, 36.15], [-2.28, 5.01, 34.48], [-0.88, 1.51, 34.48], [-5.42, 6.65, 34.48], [-7.65, 3.13, 34.49], [-4.54, 2.75, 34.49], [-8.52, 6.28, 34.48], [-4.97, 3.93, 32.82], [-8.32, 0.42, 32.81], [-3.29, 0.42, 32.5], [-10.01, 3.93, 32.5], [-7.39, 5.0, 31.1], [-5.92, 1.37, 30.82], [-0.31, 6.72, 30.71], [-2.58, 3.19, 30.62], [-9.51, 2.71, 30.87], [-3.4, 6.29, 30.78], [-9.84, 3.95, 29.22], [-3.34, 0.48, 29.12], [-8.04, 0.26, 28.82], [-4.07, 3.93, 27.5], [-1.42, 5.48, 27.08], [-0.63, 1.86, 27.08], [-5.71, 0.11, 26.67], [-7.15, 4.03, 27.84], [-3.6, 2.5, 26.08], [-8.49, 6.57, 26.96], [-3.3, 6.09, 24.83], [-7.11, 2.68, 25.21]], "largest_force_eV_per_A": 0.077}, "notes_on_the_results": {"warnings": ["The slab of B carries a field, by which its levels are put 0.21 eV higher at the interface than in its middle. The values are less sure for that.", "Alone, the slab of B has states deep in its gap, as a face that isn't fully reconstructed does. Its bare levels, the dipole and the work may therefore be far from a real surface's, and so may the line-up where the crystals hardly bond.", "The joined cell has next to no gap in r²SCAN, so the offsets depend on how the states there are filled.", "The joined cell has rearranged, moving an atom of S in K₂S₃ by 2.8 Å, and another search could end elsewhere.", "The crystals have begun to react or mix, and the values include that. These atoms have lost at least half of their shortest bonds to their own crystal, and are bonded to the other: 3 S of K₂S₃ (from S to B)."]}, "run_times": ["structure search with the learned potential PET-MAD and D3 (218 atoms): 956 s on 16 vCPUs (AMD EPYC).", "r²SCAN+rVV10 potentials and edges of a bulk crystal in our DFT code, 2 runs (10 to 12 atoms): 4 to 6 s each on 16 vCPUs (AMD EPYC).", "HSE06 band edges of a bulk crystal in our DFT code, 2 runs (10 to 12 atoms): 7 to 12 s each on 16 vCPUs (AMD EPYC, Intel Xeon).", "r²SCAN+rVV10 relaxation of a slab in our DFT code, 3 runs (50 to 218 atoms): 49 to 547 s each on 16 vCPUs (AMD EPYC).", "r²SCAN+rVV10 single point of a slab in our DFT code, 3 runs (50 to 218 atoms): 35 to 239 s each on 16 vCPUs (AMD EPYC, Intel Xeon)."]}